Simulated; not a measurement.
{"formula": "Cu3SbTe4", "space_group": "Pmn2_1", "property": "plasma frequency and Fermi velocity", "method": {"name": "r²SCAN+rVV10", "program": "The DFT code and BoltzTraP2 26.3.1", "known_error": "In our tests on 28 metals, its plasma frequencies missed the measured ones by 13% in the median and were mostly too high, most of all in the magnets Fe and FeSn, at 1.7 and 2.6 times the measured."}, "notes": ["BoltzTraP2 interpolated the bands from 588 irreducible k-points. The sums over the Fermi surface are at 300 K, without spin–orbit coupling. The plasma frequency is Drude's, unscreened. All electrons are taken to have one mean free path λ, which isn't calculated. Correlations that make electrons heavier are left out."], "structure": {"cell": {"a": 8.509, "b": 7.309, "c": 7.041}, "sites": [["Cu", "2a", 0, 0.1679, 0], ["Cu", "4b", 0.2496, 0.6692, 0.0023], ["Sb", "2a", 0, 0.8321, 0.5012], ["Te", "2a", 0, 0.1934, 0.6397], ["Te", "2a", 0, 0.8342, 0.0973], ["Te", "4b", 0.2285, 0.3477, 0.1419]], "relaxed_in": "r²SCAN+rVV10", "starting_structure": "a guess, made by putting other elements into another crystal's structure, and relaxing or resizing it with learned potentials"}, "values": {"plasma_frequency_eV": 1.86, "rms_fermi_velocity_1e5_m_per_s": 3.06, "resistivity_times_mean_free_path_1e-16_ohm_m2": 45.4, "lowest_plasma_frequency_eV": 1.46, "highest_plasma_frequency_eV": 2.16, "resistivity_times_mean_free_path_along_best_axis_1e-16_ohm_m2": 33.6, "resistivity_times_mean_free_path_along_worst_axis_1e-16_ohm_m2": 72.3}, "ground_state": {"method": "r²SCAN+rVV10", "program": "dft", "energy_above_hull_meV_per_atom": 39, "magnetic_order": "none"}, "notes_on_the_results": {"notes": ["The plasma frequency is 2.16 eV along a, 1.87 along c and 1.46 along b, with a root mean square of 1.86. On their own k-mesh, these sums have 0.38 states per eV and atom at the Fermi level.", "The resistivity times λ is 33.6 × 10⁻¹⁶ Ω m² along a, 44.5 along c and 72.3 along b, with a harmonic mean of 45.4.", "The remaining notes are on the crystal's structure and ground state.", "Another structure of this formula, one built by analogy with a form of Cu₃SbSe₄, in space group I-42m, lies 11 meV per atom below the crystal."]}, "run_times": {"this_property": ["r²SCAN+rVV10 single point with band energies, 7 runs (16 atoms, 96 k-points): from 25 s (bands at 45 k-points) to 2.1 min (bands at 320 k-points) on 16 vCPUs (AMD EPYC), summing to 10 min.", "BoltzTraP2, band interpolation and Boltzmann transport, 4 runs (16 atoms, 6 bands): from 3 s (45 irreducible k-points) to 5 s (588 irreducible k-points) on 4 vCPUs (AMD EPYC), summing to 14 s.", "Together these used 2.8 vCPU-hours."]}}